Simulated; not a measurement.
{"material": "P-6m2 InSe(0001) on R-3m Al₄C₃(0001)", "family": "junctions of semiconductors and insulators", "design": {"substrate": "Al4C3", "film": "InSe P-6m2", "fit": 1}, "method": "One abrupt interface between two stoichiometric slabs in vacuum, at 0 K, with the film strained to the substrate. Indices are on the axes of each space group's standard setting. Each crystal was relaxed beforehand in r²SCAN+rVV10 in VASP. The learned potential PET-MAD ranked its faces and endings, and with D3 chose the arrangement, and but for magnetic metals and some other magnets set the film's thinning and inner displacements and each slab's far face, which DFT holds as they are. r²SCAN+rVV10 in our DFT code (PAW, 480 eV, dipole correction) relaxed up to 6 Å on each side of the interface, and the same atoms of each slab alone, for up to three pairs of endings. The values are those of the pair with the highest work of separation less the cost of its two cuts, which is the potential's less what the bare slabs gain in DFT. Band edges are those of the unstrained bulk crystals in HSE06, plus any spin–orbit shift from r²SCAN in VASP, lined up by the atoms' potentials in each slab's middle, and followed to the interface along any field there.", "check_against_measurements": {"summary": "The valence offsets were compared with published measurements on 103 pairs, whatever face was measured, and the conduction offsets on 40, many of them derived from measured gaps. They were 0.91 and 0.93 eV off (root mean square). Half of the valence offsets were within 0.38 eV, but 19 missed by over 1 eV, and the worst by 3.9 eV. Sorted afterwards, those with a face that is said to be made neutral by a partly filled plane, or with a warning of a field, did no better than predicting no change, and those with a gap of over 6 eV were about 1.2 eV off. The work and the dipole are unchecked. About a fifth of the library was added after this comparison: most of its magnets, ordered alloys and semimetals, every crystal of over 24 atoms, and those with Pr, Nd or a noble gas.", "properties": {"valence offset": {"bar": "missed, with a mean error in a change of 0.92 eV, against a bar of 0.35 and 1.76 for predicting no change", "least_change_taken_as_resolved": "0.95 eV"}, "conduction offset": {"bar": "missed, with a mean error in a change of 0.70 eV, against a bar of 0.35 and 1.42 for predicting no change", "least_change_taken_as_resolved": "0.95 eV"}}}, "known_limit": "Our DFT code often warns that a k-mesh, which is shifted off Γ, lacks the crystal's symmetry. For 107 bulk crystals with that warning, the HSE06 gaps were within 0.1 eV of VASP's. Its effect on the slabs is untested.", "warnings": ["Nothing tests how far the two crystals would react in time, or whether this interface could be grown. Other faces, endings or oxygen contents can give very different values."], "caution": "Some of these results are doubtful; see the notes after them.", "substrate": {"formula": "Al4C3", "space_group": "R-3m", "lattice_lengths_A": [3.33, 3.33, 24.898], "face": "(0001)", "cells_in_the_ending": 1, "outer_planes_before_relaxing": "Al, C at 0.3 Å, Al at 2.2 Å", "on_the_relaxed_bare_face": "each element's outermost atom lies at a depth of 0.0 Å for Al and 0.2 Å for C", "hse06_gap_eV": 2.14, "r2scan_rvv10_gap_without_spin_orbit_coupling_eV": 1.67, "spin_orbit_coupling_included": false, "bare_ionisation_energy_eV": 4.65, "bare_electron_affinity_eV": 2.51}, "film": {"formula": "InSe", "space_group": "P-6m2", "lattice_lengths_A": [4.026, 4.026, 16.891], "face": "(0001)", "cells_in_the_ending": 1, "outer_planes_before_relaxing": "Se, In at 1.3 Å", "on_the_relaxed_bare_face": "each element's outermost atom lies at a depth of 0.0 Å for Se and 1.4 Å for In", "note": "The lattice lengths are the unstrained crystal's, and the bare levels the strained film's.", "hse06_gap_eV": 1.1, "r2scan_rvv10_gap_without_spin_orbit_coupling_eV": 0.79, "spin_orbit_coupling_included": true, "bare_ionisation_energy_eV": 5.58, "bare_electron_affinity_eV": 4.48}, "fit": "3 cells of InSe(0001) on 4 of Al₄C₃(0001), with [1-100] along [1-210], in 38.4 Å² and 132 atoms; the film is strained by −4.5% and −4.5% in the plane and +3.0% along its normal", "values": {"valence_offset_eV": -0.83, "conduction_offset_eV": -1.87, "work_of_separation_J_per_m2": 0.33, "shortest_distance_across_A": 3.15, "interface_dipole_eV": 0.1, "alignment": "staggered (type II), with the lower conduction edge in InSe and the higher valence edge in Al₄C₃"}, "standard_errors": {"valence_offset_eV": 0.2, "conduction_offset_eV": 0.2, "interface_dipole_eV": 0.2}, "definitions": {"valence_offset_eV": "The film's valence edge less the substrate's.", "conduction_offset_eV": "The film's conduction edge less the substrate's.", "work_of_separation_J_per_m2": "The energy to part the interface into two relaxed slabs, with the film still strained.", "shortest_distance_across_A": "The shortest distance between an atom of the substrate and one of the film.", "interface_dipole_eV": "How far joining raises the film's levels against the substrate's, from where a common vacuum level puts them.", "standard_errors": "Rough allowances for tied endings, a field in a slab, charge in r²SCAN's bands or a semimetal's gap on the k-mesh. They aren't statistical, and leave out the method's own error."}, "search": ["the learned potential PET-MAD, with D3's dispersion, relaxed 32 placings, and has a work of separation of 0.36 J/m² for this one", "Al₄C₃ ends, before relaxing and in one cell of its face, in Al, C at 0.3 Å, Al at 2.2 Å", "InSe ends, before relaxing and in one cell of its face, in Se, In at 1.3 Å"], "other_endings": [], "bonding": "shortest distance across 3.15 Å (Se–Al, the film's atom first); contacts within 1.17 times their covalent radii and 0.7 Å of both atoms' shortest: none", "structure": {"cell_A": [[6.661, 0.0, 0.0], [-3.33, 5.768, 0.0], [0.0, 0.0, 71.68]], "symbols": "Al C Al C Al C Al Al C Al C Al C Al Al C Al C Al C Al Al C Al C Al C Al Al C Al C Al C Al Al C Al C Al C Al Al C Al C Al C Al Al C Al C Al C Al Al C Al C Al C Al Al C Al C Al C Al Al C Al C Al C Al Al C Al C Al C Al Se In In Se Se In In Se Se In In Se Se In In Se Se In In Se Se In In Se Se In In Se Se In In Se Se In In Se Se In In Se Se In In Se Se In In Se", "substrate_atoms": 84, "positions_from_the_learned_potential_A": [[-0.0, 1.92, 7.02], [3.33, 5.76, 7.26], [3.33, 5.76, 9.2], [-0.0, 1.92, 10.2], [1.67, 0.96, 11.19], [1.67, 0.96, 13.1], [-0.0, 1.92, 13.43], [1.67, 0.96, 15.25], [0.0, 1.92, 15.59], [0.0, 1.92, 17.5], [1.67, 0.96, 18.49], [1.67, 2.88, 19.48], [1.67, 2.88, 21.4], [1.67, 0.96, 21.73], [3.33, 0.0, 23.55], [1.67, 0.96, 23.89], [1.66, 0.97, 25.8], [0.0, 0.01, 26.77], [-0.0, 1.91, 27.79], [-0.01, 1.92, 29.73], [4.99, 2.89, 29.96], [-1.67, 4.8, 7.02], [4.99, 2.88, 7.26], [5.0, 2.88, 9.2], [-1.67, 4.8, 10.2], [0.0, 3.84, 11.19], [-0.0, 3.85, 13.1], [-1.67, 4.81, 13.43], [-0.0, 3.85, 15.25], [-1.67, 4.81, 15.59], [-1.67, 4.81, 17.5], [-0.0, 3.85, 18.49], [-0.0, 5.77, 19.48], [-0.0, 5.77, 21.4], [-0.0, 3.85, 21.73], [1.67, 2.88, 23.55], [0.0, 3.85, 23.89], [0.0, 3.85, 25.8], [-1.67, 2.89, 26.77], [-1.67, 4.82, 27.79], [-1.67, 4.81, 29.73], [0.01, 0.0, 30.06], [3.33, 1.92, 7.02], [-0.0, 5.76, 7.26], [0.0, 5.76, 9.2], [3.33, 1.92, 10.2], [5.0, 0.96, 11.19], [5.0, 0.96, 13.1], [3.33, 1.92, 13.43], [5.0, 0.96, 15.25], [3.33, 1.92, 15.59], [3.33, 1.92, 17.5], [5.0, 0.96, 18.49], [5.0, 2.88, 19.48], [5.0, 2.88, 21.4], [5.0, 0.96, 21.73], [6.66, 0.0, 23.55], [5.0, 0.96, 23.89], [4.99, 0.97, 25.8], [3.33, 0.0, 26.78], [3.33, 1.93, 27.77], [3.32, 1.93, 29.71], [1.65, 2.89, 29.96], [1.66, 4.8, 7.02], [1.66, 2.88, 7.26], [1.67, 2.88, 9.2], [1.67, 4.8, 10.2], [3.33, 3.84, 11.19], [3.33, 3.85, 13.1], [1.67, 4.81, 13.43], [3.33, 3.85, 15.25], [1.67, 4.81, 15.59], [1.67, 4.81, 17.5], [3.33, 3.85, 18.49], [3.33, 5.77, 19.48], [3.33, 5.77, 21.4], [3.33, 3.85, 21.73], [5.0, 2.88, 23.55], [3.33, 3.85, 23.89], [3.33, 3.85, 25.8], [1.66, 2.89, 26.78], [1.68, 4.82, 27.79], [1.67, 4.82, 29.73], [3.33, 0.01, 29.95], [-0.8, 5.66, 64.66], [-1.91, 3.74, 63.3], [-1.92, 3.75, 60.52], [-0.81, 5.67, 59.16], [-3.03, 5.67, 55.97], [-0.81, 5.67, 54.6], [-0.81, 5.67, 51.83], [-3.03, 5.67, 50.46], [-0.81, 5.67, 47.27], [-1.92, 3.74, 45.91], [-1.92, 3.75, 43.13], [-0.81, 5.67, 41.77], [-3.03, 5.67, 38.58], [-0.82, 5.66, 37.22], [-0.81, 5.64, 34.44], [-3.04, 5.66, 33.03], [-0.8, 1.82, 64.66], [1.42, 5.67, 63.3], [1.41, 5.67, 60.52], [-0.81, 1.83, 59.16], [3.63, 1.82, 55.97], [-0.81, 1.82, 54.6], [-0.81, 1.83, 51.83], [3.63, 1.83, 50.46], [-0.81, 1.82, 47.27], [1.41, 5.67, 45.91], [1.41, 5.67, 43.13], [-0.81, 1.83, 41.77], [3.63, 1.82, 38.58], [-0.81, 1.82, 37.23], [-0.79, 1.81, 34.46], [3.65, 1.81, 33.11], [2.53, 3.74, 64.66], [1.42, 1.82, 63.3], [1.41, 1.82, 60.52], [2.52, 3.75, 59.16], [0.3, 3.74, 55.97], [2.52, 3.74, 54.6], [2.52, 3.75, 51.83], [0.3, 3.75, 50.46], [2.52, 3.74, 47.27], [1.41, 1.82, 45.91], [1.41, 1.82, 43.13], [2.52, 3.75, 41.77], [0.3, 3.74, 38.58], [2.52, 3.75, 37.22], [2.52, 3.74, 34.44], [0.3, 3.72, 33.06]], "relaxed_positions_A": [[-0.0, 1.92, 7.02], [3.33, 5.76, 7.26], [3.33, 5.76, 9.2], [0.0, 1.92, 10.2], [1.67, 0.96, 11.19], [1.67, 0.96, 13.1], [0.0, 1.92, 13.43], [1.67, 0.96, 15.25], [0.0, 1.92, 15.59], [0.0, 1.92, 17.5], [1.67, 0.96, 18.49], [1.67, 2.88, 19.48], [1.67, 2.88, 21.4], [1.67, 0.96, 21.73], [3.33, 0.0, 23.55], [1.67, 0.96, 23.89], [1.66, 0.96, 25.8], [0.0, 0.0, 26.79], [-0.0, 1.92, 27.8], [-0.0, 1.92, 29.73], [4.99, 2.88, 29.95], [-1.67, 4.8, 7.02], [4.99, 2.88, 7.26], [5.0, 2.88, 9.2], [-1.67, 4.8, 10.2], [0.0, 3.84, 11.19], [0.0, 3.85, 13.1], [-1.67, 4.81, 13.43], [0.0, 3.85, 15.25], [-1.67, 4.81, 15.59], [-1.67, 4.81, 17.5], [0.0, 3.85, 18.49], [0.0, 5.77, 19.48], [0.0, 5.77, 21.4], [0.0, 3.85, 21.73], [1.67, 2.88, 23.55], [0.0, 3.85, 23.89], [0.0, 3.85, 25.8], [-1.67, 2.88, 26.79], [-1.67, 4.81, 27.79], [-1.66, 4.81, 29.73], [0.0, -0.0, 30.0], [3.33, 1.92, 7.02], [-0.0, 5.76, 7.26], [0.0, 5.76, 9.2], [3.33, 1.92, 10.2], [5.0, 0.96, 11.19], [5.0, 0.96, 13.1], [3.33, 1.92, 13.43], [5.0, 0.96, 15.25], [3.33, 1.92, 15.59], [3.33, 1.92, 17.5], [5.0, 0.96, 18.49], [5.0, 2.88, 19.48], [5.0, 2.88, 21.4], [5.0, 0.96, 21.73], [6.66, 0.0, 23.55], [5.0, 0.96, 23.89], [5.0, 0.96, 25.8], [3.33, -0.0, 26.79], [3.33, 1.92, 27.78], [3.32, 1.93, 29.71], [1.66, 2.89, 29.95], [1.66, 4.8, 7.02], [1.66, 2.88, 7.26], [1.67, 2.88, 9.2], [1.67, 4.8, 10.2], [3.33, 3.84, 11.19], [3.33, 3.85, 13.1], [1.67, 4.81, 13.43], [3.33, 3.85, 15.25], [1.67, 4.81, 15.59], [1.67, 4.81, 17.5], [3.33, 3.85, 18.49], [3.33, 5.77, 19.48], [3.33, 5.77, 21.4], [3.33, 3.85, 21.73], [5.0, 2.88, 23.55], [3.33, 3.85, 23.89], [3.33, 3.85, 25.8], [1.66, 2.89, 26.79], [1.67, 4.81, 27.79], [1.67, 4.81, 29.73], [3.33, 0.0, 29.95], [-0.79, 5.66, 64.73], [-1.9, 3.74, 63.37], [-1.91, 3.74, 60.6], [-0.8, 5.66, 59.24], [-3.02, 5.66, 56.04], [-0.8, 5.66, 54.68], [-0.8, 5.66, 51.9], [-3.02, 5.67, 50.54], [-0.8, 5.66, 47.35], [-1.91, 3.74, 45.98], [-1.91, 3.74, 43.21], [-0.8, 5.66, 41.84], [-3.02, 5.66, 38.65], [-0.8, 5.66, 37.28], [-0.8, 5.66, 34.51], [-3.03, 5.67, 33.14], [-0.79, 1.81, 64.73], [1.43, 5.66, 63.37], [1.42, 5.66, 60.6], [-0.8, 1.82, 59.24], [3.64, 1.82, 56.04], [-0.8, 1.81, 54.68], [-0.8, 1.82, 51.9], [3.64, 1.82, 50.54], [-0.8, 1.82, 47.35], [1.42, 5.66, 45.98], [1.42, 5.66, 43.21], [-0.8, 1.82, 41.84], [3.64, 1.82, 38.65], [-0.8, 1.82, 37.29], [-0.8, 1.82, 34.52], [3.65, 1.82, 33.15], [2.54, 3.74, 64.73], [1.43, 1.81, 63.37], [1.42, 1.82, 60.6], [2.53, 3.74, 59.24], [0.31, 3.74, 56.04], [2.53, 3.74, 54.68], [2.53, 3.74, 51.9], [0.31, 3.74, 50.54], [2.53, 3.74, 47.35], [1.42, 1.81, 45.98], [1.42, 1.82, 43.21], [2.53, 3.74, 41.84], [0.31, 3.74, 38.65], [2.53, 3.74, 37.28], [2.52, 3.74, 34.51], [0.31, 3.73, 33.13]], "largest_force_eV_per_A": 0.02}, "notes_on_the_results": {"warnings": ["In r²SCAN's narrower gaps the two crystals' bands overlap, so charge that passes between them may make the offsets too small."]}, "run_times": ["structure search with the learned potential PET-MAD and D3 (132 atoms): 142 s on 16 vCPUs (AMD EPYC).", "r²SCAN+rVV10 potentials and edges of a bulk crystal in our DFT code, 2 runs (7 to 8 atoms): 5 to 7 s each on 16 vCPUs (AMD EPYC).", "HSE06 band edges of a bulk crystal in our DFT code, 2 runs (7 to 8 atoms): 10 to 17 s each on 16 vCPUs (AMD EPYC).", "r²SCAN+rVV10 relaxation of a slab in our DFT code, 3 runs (48 to 132 atoms): 56 to 755 s each on 16 vCPUs (AMD EPYC, Intel Xeon).", "r²SCAN+rVV10 single point of a slab in our DFT code, 3 runs (48 to 132 atoms): 23 to 168 s each on 16 vCPUs (AMD EPYC, Intel Xeon)."]}